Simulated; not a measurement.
{"formula": "Ti8Rh3Pd", "space_group": "P4/mmm", "property": "plasma frequency and Fermi velocity", "method": {"name": "r²SCAN", "program": "The DFT code and BoltzTraP2 26.3.1", "known_error": "In our tests on 28 metals, its plasma frequencies missed the measured ones by 13% in the median and were mostly too high, most of all in the magnets Fe and FeSn, at 1.7 and 2.6 times the measured."}, "notes": ["BoltzTraP2 interpolated the bands from 306 irreducible k-points. The sums over the Fermi surface are at 300 K, without spin–orbit coupling. The plasma frequency is Drude's, unscreened. All electrons are taken to have one mean free path λ, which isn't calculated. Correlations that make electrons heavier are left out."], "values": {"plasma_frequency_eV": 3.5, "rms_fermi_velocity_1e5_m_per_s": 3.89, "resistivity_times_mean_free_path_1e-16_ohm_m2": 16.0, "lowest_plasma_frequency_eV": 2.43, "highest_plasma_frequency_eV": 3.93, "resistivity_times_mean_free_path_along_best_axis_1e-16_ohm_m2": 12.7, "resistivity_times_mean_free_path_along_worst_axis_1e-16_ohm_m2": 33.5}, "structure": {"cell": {"a": 3.055, "c": 19.778}, "sites": [["Ti", "2g", 0, 0, 0.1674], ["Ti", "2g", 0, 0, 0.3276], ["Ti", "2h", 0.5, 0.5, 0.08], ["Ti", "2h", 0.5, 0.5, 0.4157], ["Rh", "1a", 0, 0, 0], ["Rh", "2h", 0.5, 0.5, 0.2472], ["Pd", "1b", 0, 0, 0.5]], "relaxed_in": "r²SCAN", "starting_structure": "a guess, made by putting other elements into another crystal's structure, and relaxing or resizing it with learned potentials"}, "ground_state": {"method": "r²SCAN", "program": "dft", "energy_above_hull_meV_per_atom": 2, "magnetic_order": "none"}, "notes_on_the_results": {"notes": ["The plasma frequency is 3.93 eV in the ab plane and 2.43 along c, with a root mean square of 3.50. On their own k-mesh, these sums have 0.48 states per eV and atom at the Fermi level.", "The resistivity times λ is 12.7 × 10⁻¹⁶ Ω m² in the ab plane and 33.5 along c, with a harmonic mean of 16.0."]}, "run_times": {"this_property": ["r²SCAN single point with band energies (12 atoms, 242 k-points, bands at 63 k-points): 20 s on 4 vCPUs (AMD EPYC).", "r²SCAN single point with band energies, 4 runs (12 atoms, 242 k-points): from 11 s (bands at 135 k-points) to 26 s (bands at 320 k-points) on 16 vCPUs (AMD EPYC), summing to 76 s.", "BoltzTraP2, band interpolation and Boltzmann transport, 3 runs (12 atoms): from 3 s (11 bands, 63 irreducible k-points) to 4 s (13 bands, 306 irreducible k-points) on 4 vCPUs (Intel Xeon), summing to 10 s.", "Together these used 22 vCPU-minutes."]}}